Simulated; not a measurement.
{"material": "I23 Bi₁₂SiO₂₀(110) on Fm-3m LiF(100)", "family": "junctions of semiconductors and insulators", "design": {"substrate": "LiF", "film": "Bi12SiO20", "fit": 1}, "method": "One abrupt interface between two stoichiometric slabs in vacuum, at 0 K, with the film strained to the substrate. Indices are on the axes of each space group's standard setting. Each crystal was relaxed beforehand in r²SCAN+rVV10 in VASP. The learned potential PET-MAD ranked its faces and endings, and with D3 chose the arrangement, and but for magnetic metals and some other magnets set the film's thinning and inner displacements and each slab's far face, which DFT holds as they are. r²SCAN+rVV10 in our DFT code (PAW, 480 eV, dipole correction) relaxed up to 6 Å on each side of the interface, and the same atoms of each slab alone, for up to three pairs of endings. The values are those of the pair with the highest work of separation less the cost of its two cuts, which is the potential's less what the bare slabs gain in DFT. Band edges are those of the unstrained bulk crystals in HSE06, plus any spin–orbit shift, lined up by the atoms' potentials in each slab's middle, and followed to the interface along any field there. The spin–orbit shifts of Bi₁₂SiO₂₀ are HSE06's own, on that build. They're how far the whole zone's edges move, against the mean potential, when the coupling is turned on.", "check_against_measurements": {"summary": "The valence offsets were compared with published measurements on 103 pairs, whatever face was measured, and the conduction offsets on 40, many of them derived from measured gaps. They were 0.91 and 0.93 eV off (root mean square). Half of the valence offsets were within 0.38 eV, but 19 missed by over 1 eV, and the worst by 3.9 eV. Sorted afterwards, those with a face that is said to be made neutral by a partly filled plane, or with a warning of a field, did no better than predicting no change, and those with a gap of over 6 eV were about 1.2 eV off. The work and the dipole are unchecked. About a fifth of the library was added after this comparison: most of its magnets, ordered alloys and semimetals, every crystal of over 24 atoms, and those with Pr, Nd or a noble gas.", "properties": {"valence offset": {"bar": "missed, with a mean error in a change of 0.92 eV, against a bar of 0.35 and 1.76 for predicting no change", "least_change_taken_as_resolved": "0.95 eV"}, "conduction offset": {"bar": "missed, with a mean error in a change of 0.70 eV, against a bar of 0.35 and 1.42 for predicting no change", "least_change_taken_as_resolved": "0.95 eV"}}}, "known_limit": "Our DFT code often warns that a k-mesh, which is shifted off Γ, lacks the crystal's symmetry. For 107 bulk crystals with that warning, the HSE06 gaps were within 0.1 eV of VASP's. Its effect on the slabs is untested.", "warnings": ["Only those faces of Bi₁₂SiO₂₀ that have small cells were tried, so it may have one of lower energy.", "Nothing tests how far the two crystals would react in time, or whether this interface could be grown. Other faces, endings or oxygen contents can give very different values."], "caution": "Some of these results are doubtful; see the notes after them.", "substrate": {"formula": "LiF", "space_group": "Fm-3m", "lattice_lengths_A": [3.966, 3.966, 3.966], "face": "(100)", "cells_in_the_ending": 1, "outer_planes_before_relaxing": "LiF, LiF at 2.0 Å", "on_the_relaxed_bare_face": "each element's outermost atom lies at a depth of 0.0 Å for F and 0.1 Å for Li", "hse06_gap_eV": 11.85, "r2scan_rvv10_gap_without_spin_orbit_coupling_eV": 10.43, "spin_orbit_coupling_included": false, "bare_ionisation_energy_eV": 9.3, "bare_electron_affinity_eV": -2.55}, "film": {"formula": "Bi12SiO20", "space_group": "I23", "lattice_lengths_A": [10.07, 10.07, 10.07], "face": "(110)", "cells_in_the_ending": 1, "outer_planes_before_relaxing": "Bi, O₄ at 0.9 Å, Bi₂ at 1.3 Å, O₂ at 1.9 Å (the cut goes through a plane of Bi₂, and leaves it partly filled, with Bi)", "on_the_relaxed_bare_face": "each element's outermost atom lies at a depth of 0.0 Å for Bi, 0.2 Å for O and 3.4 Å for Si", "note": "The lattice lengths are the unstrained crystal's, and the bare levels the strained film's.", "hse06_gap_eV": 3.2, "r2scan_rvv10_gap_without_spin_orbit_coupling_eV": 2.82, "spin_orbit_coupling_included": true, "bare_ionisation_energy_eV": 6.14, "bare_electron_affinity_eV": 2.94}, "fit": "1 cell of Bi₁₂SiO₂₀(110) on 9 of LiF(100), with [1-11] along [011], in 70.8 Å² and 261 atoms; the film is strained by +2.3% and −3.5% in the plane and +1.1% along its normal", "values": {"valence_offset_eV": 2.97, "conduction_offset_eV": -5.68, "work_of_separation_J_per_m2": 0.35, "shortest_distance_across_A": 2.06, "interface_dipole_eV": -0.19, "alignment": "straddling (type I), with the lower conduction edge in Bi₁₂SiO₂₀ and the higher valence edge in Bi₁₂SiO₂₀"}, "standard_errors": {}, "definitions": {"valence_offset_eV": "The film's valence edge less the substrate's.", "conduction_offset_eV": "The film's conduction edge less the substrate's.", "work_of_separation_J_per_m2": "The energy to part the interface into two relaxed slabs, with the film still strained.", "shortest_distance_across_A": "The shortest distance between an atom of the substrate and one of the film.", "interface_dipole_eV": "How far joining raises the film's levels against the substrate's, from where a common vacuum level puts them."}, "search": ["the learned potential PET-MAD, with D3's dispersion, relaxed 32 placings, and has a work of separation of 0.47 J/m² for this one", "LiF ends, before relaxing and in one cell of its face, in LiF, LiF at 2.0 Å", "Bi₁₂SiO₂₀ ends, before relaxing and in one cell of its face, in Bi, O₄ at 0.9 Å, Bi₂ at 1.3 Å, O₂ at 1.9 Å (the cut goes through a plane of Bi₂, and leaves it partly filled, with Bi)", "Bi₁₂SiO₂₀ is chiral, and the search may have laid it in either hand"], "other_endings": [], "bonding": "shortest distance across 2.06 Å (O–Li, the film's atom first); contacts within 1.17 times their covalent radii and 0.7 Å of both atoms' shortest: O–Li 2.8 per nm² at 2.06 Å, Bi–Li 2.8 per nm² at 2.87–3.13 Å", "structure": {"cell_A": [[-8.414, 0.0, 0.0], [-2.805, -8.414, 0.0], [0.0, 0.0, 53.76]], "symbols": "Li F Li F Li F Li F Li F Li F Li F Li F Li F Li F Li F Li F Li F Li F Li F Li F Li F Li F Li F Li F Li F Li F Li F Li F Li F Li F Li F Li F Li F Li F Li F Li F Li F Li F Li F Li F Li F Li F Li F Li F Li F Li F Li F Li F Li F Li F Li F Li F Li F Li F Li F Li F Li F Li F Li F Li F Li F Li F Li F Li F Li F Li F Li F Li F Li F Li F Li F Li F Li F Li F Li F Li F Li F Li F Li F Li F Li F Li F Li F Li F Li F Bi O O O O Bi Bi O O O Bi Bi Bi O Si O O O O O Bi Bi Bi O O O Bi Bi O O O O Bi Bi O O O O Bi Bi O O O Bi Bi Bi O Si O O O O O Bi Bi Bi O O O Bi Bi O O O O Bi Bi O O O O Bi Bi O O O Bi Bi Bi O Si O O O O O Bi Bi Bi O O O Bi Bi O O O O Bi", "substrate_atoms": 162, "positions_from_the_learned_potential_A": [[-8.41, -5.61, 7.43], [-7.01, -4.21, 7.35], [-7.01, -4.21, 9.37], [-8.41, -5.61, 9.38], [-8.41, -5.61, 11.37], [-7.01, -4.21, 11.37], [-7.01, -4.21, 13.35], [-8.41, -5.61, 13.35], [-8.41, -5.61, 15.33], [-7.01, -4.21, 15.33], [-7.01, -4.21, 17.32], [-8.41, -5.61, 17.32], [-8.43, -5.61, 19.29], [-7.01, -4.21, 19.32], [-7.02, -4.19, 21.31], [-8.43, -5.62, 21.32], [-8.41, -5.65, 23.18], [-7.01, -4.27, 23.31], [-8.41, -2.81, 7.43], [-7.01, -1.4, 7.35], [-7.01, -1.4, 9.37], [-8.41, -2.81, 9.38], [-8.41, -2.8, 11.37], [-7.01, -1.4, 11.37], [-7.01, -1.4, 13.35], [-8.41, -2.8, 13.35], [-8.41, -2.8, 15.33], [-7.01, -1.4, 15.33], [-7.01, -1.4, 17.32], [-8.41, -2.8, 17.32], [-8.41, -2.81, 19.3], [-7.01, -1.4, 19.33], [-7.04, -1.41, 21.33], [-8.42, -2.83, 21.33], [-8.28, -2.87, 23.45], [-6.99, -1.41, 23.28], [-5.61, -5.61, 7.43], [-4.2, -4.21, 7.35], [-4.2, -4.21, 9.37], [-5.61, -5.61, 9.38], [-5.61, -5.61, 11.37], [-4.21, -4.21, 11.37], [-4.21, -4.21, 13.35], [-5.61, -5.61, 13.35], [-5.61, -5.61, 15.33], [-4.21, -4.21, 15.33], [-4.21, -4.21, 17.32], [-5.61, -5.61, 17.32], [-5.61, -5.61, 19.29], [-4.21, -4.21, 19.31], [-4.23, -4.25, 21.28], [-5.62, -5.63, 21.32], [-5.62, -5.58, 23.26], [-4.25, -4.18, 23.3], [-5.61, -2.81, 7.43], [-4.2, -1.4, 7.35], [-4.2, -1.4, 9.37], [-5.61, -2.81, 9.38], [-5.61, -2.8, 11.37], [-4.21, -1.4, 11.37], [-4.21, -1.4, 13.35], [-5.61, -2.8, 13.35], [-5.61, -2.8, 15.33], [-4.21, -1.4, 15.33], [-4.21, -1.4, 17.32], [-5.61, -2.8, 17.32], [-5.62, -2.8, 19.3], [-4.21, -1.4, 19.3], [-4.22, -1.4, 21.25], [-5.6, -2.8, 21.32], [-5.63, -2.79, 23.32], [-4.12, -1.38, 23.33], [-5.61, -0.0, 7.43], [-7.01, -7.01, 7.35], [-7.01, -7.01, 9.37], [-5.61, -0.0, 9.38], [-5.61, 0.0, 11.37], [-7.01, -7.01, 11.37], [-7.01, -7.01, 13.35], [-5.61, 0.0, 13.35], [-5.61, 0.0, 15.33], [-7.01, -7.01, 15.33], [-7.01, -7.01, 17.32], [-5.61, 0.0, 17.32], [-8.43, -8.41, 19.3], [-7.02, -7.01, 19.3], [-7.03, -7.0, 21.24], [-8.4, -8.4, 21.33], [-5.65, -0.04, 23.25], [-7.03, -7.04, 23.42], [-2.8, -5.61, 7.43], [-9.81, -4.21, 7.35], [-9.81, -4.21, 9.37], [-2.8, -5.61, 9.38], [-2.8, -5.61, 11.37], [-9.82, -4.21, 11.37], [-9.82, -4.21, 13.35], [-2.8, -5.61, 13.35], [-2.8, -5.61, 15.33], [-9.82, -4.21, 15.33], [-9.82, -4.21, 17.32], [-2.8, -5.61, 17.32], [-2.81, -5.61, 19.31], [-9.81, -4.21, 19.31], [-9.82, -4.23, 21.29], [-2.8, -5.6, 21.33], [-2.89, -5.59, 23.71], [-1.44, -4.19, 23.44], [-2.8, -2.81, 7.43], [-1.4, -1.4, 7.35], [-1.4, -1.4, 9.37], [-2.8, -2.81, 9.38], [-2.8, -2.8, 11.37], [-1.4, -1.4, 11.37], [-1.4, -1.4, 13.35], [-2.8, -2.8, 13.35], [-2.8, -2.8, 15.33], [-1.4, -1.4, 15.33], [-1.4, -1.4, 17.32], [-2.8, -2.8, 17.32], [-2.81, -2.81, 19.28], [-1.39, -1.4, 19.31], [-1.35, -1.4, 21.26], [-2.8, -2.8, 21.25], [-2.9, -2.94, 23.03], [-1.39, -1.36, 23.21], [-2.8, -0.0, 7.43], [-4.2, -7.01, 7.35], [-4.2, -7.01, 9.37], [-2.8, -0.0, 9.38], [-2.8, 0.0, 11.37], [-4.21, -7.01, 11.37], [-4.21, -7.01, 13.35], [-2.8, 0.0, 13.35], [-2.8, 0.0, 15.33], [-4.21, -7.01, 15.33], [-4.21, -7.01, 17.32], [-2.8, 0.0, 17.32], [-5.61, -8.41, 19.29], [-4.2, -7.01, 19.32], [-4.16, -6.98, 21.32], [-5.62, -8.39, 21.26], [-5.65, -8.3, 23.07], [-4.27, -7.01, 23.41], [-8.41, -0.0, 7.43], [-9.81, -7.01, 7.35], [-9.81, -7.01, 9.37], [-8.41, -0.0, 9.38], [0.0, 0.0, 11.37], [-9.82, -7.01, 11.37], [-9.82, -7.01, 13.35], [0.0, 0.0, 13.35], [0.0, 0.0, 15.33], [-9.82, -7.01, 15.33], [-9.82, -7.01, 17.32], [0.0, 0.0, 17.32], [-11.21, -8.4, 19.3], [-9.82, -7.01, 19.32], [-9.86, -7.0, 21.34], [-2.8, -8.39, 21.34], [-11.16, -8.38, 23.48], [-9.78, -6.99, 23.45], [-0.28, -0.55, 46.41], [-8.08, -2.74, 46.17], [-2.03, -1.43, 45.79], [-5.05, -0.37, 45.65], [-2.13, -4.73, 45.62], [-6.09, -2.31, 45.23], [-4.17, -5.25, 45.17], [-3.63, -7.25, 45.07], [-7.52, -0.82, 44.58], [-6.31, -5.94, 44.24], [-1.25, -3.19, 44.63], [-3.44, -0.16, 44.37], [-9.5, -7.16, 44.07], [-3.67, -2.34, 43.9], [-6.93, -5.03, 43.04], [-8.03, -8.31, 42.96], [-3.67, -5.04, 43.07], [-6.47, -3.43, 43.23], [-8.56, -5.09, 43.02], [-10.47, -7.44, 42.19], [-4.11, -3.04, 42.01], [-4.13, -6.85, 41.88], [-7.92, -1.65, 41.64], [-6.36, -5.58, 41.59], [-2.04, -3.02, 41.36], [-3.39, -0.69, 41.15], [-7.89, -7.9, 40.85], [-9.63, -4.8, 40.63], [-6.18, -1.34, 40.5], [-3.58, -5.61, 40.28], [-0.55, -0.46, 40.21], [-8.03, -3.34, 40.19], [-6.19, -4.31, 39.48], [-2.29, -1.26, 39.37], [-5.22, -7.57, 38.68], [-7.56, -5.62, 38.63], [-1.94, -4.35, 38.56], [-4.84, -0.32, 38.39], [-3.36, -6.46, 38.23], [-6.94, -0.93, 38.01], [-6.39, -2.92, 37.71], [-4.74, -5.06, 37.5], [-0.83, -1.66, 37.15], [-6.82, -7.23, 37.2], [-8.97, -4.32, 36.99], [-4.01, -3.05, 36.87], [-9.21, -6.52, 36.71], [-1.35, -0.8, 35.84], [-2.42, -4.14, 35.81], [-6.44, -0.8, 35.83], [-3.55, -7.68, 35.91], [-2.99, -0.73, 35.86], [-4.86, -3.31, 34.97], [-9.75, -7.26, 34.84], [-6.95, -2.63, 34.68], [-5.09, -5.87, 34.45], [-0.84, -1.53, 34.45], [-7.64, -7.22, 34.14], [-8.98, -4.85, 33.97], [-2.28, -3.7, 33.65], [-4.02, -0.59, 33.44], [-3.37, -5.55, 33.3], [-6.38, -1.41, 33.09], [-6.16, -4.66, 33.01], [-5.22, -7.55, 33.0], [-0.58, -0.11, 32.28], [-7.9, -5.47, 32.18], [-8.03, -3.36, 31.49], [-1.95, -1.42, 31.43], [-4.74, -0.14, 31.36], [-2.04, -4.53, 31.2], [-6.17, -2.26, 31.04], [-4.14, -5.14, 30.82], [-3.56, -7.13, 30.56], [-7.53, -0.86, 30.27], [-6.48, -5.9, 30.03], [-1.23, -2.99, 30.01], [-3.34, -0.08, 29.78], [-9.69, -7.25, 29.68], [-3.67, -2.3, 29.52], [-6.92, -5.07, 28.68], [-8.01, -8.25, 28.61], [-3.64, -5.07, 28.66], [-6.31, -3.54, 28.78], [-8.58, -4.95, 28.62], [-10.42, -7.48, 27.73], [-4.23, -3.23, 27.72], [-3.92, -6.72, 26.97], [-7.61, -1.49, 27.04], [-6.42, -5.8, 27.33], [-1.96, -3.08, 27.28], [-3.08, -0.4, 26.92], [-7.65, -7.8, 26.54], [-9.33, -4.73, 26.39], [-5.82, -1.27, 26.09], [-2.94, -5.32, 25.76], [-0.51, -0.29, 25.76], [-8.49, -2.9, 25.51], [-2.07, -1.71, 25.47]], "relaxed_positions_A": [[-8.41, -5.61, 7.43], [-7.01, -4.21, 7.35], [-7.01, -4.21, 9.37], [-8.41, -5.61, 9.38], [-8.41, -5.61, 11.37], [-7.01, -4.21, 11.37], [-7.01, -4.21, 13.35], [-8.41, -5.61, 13.35], [-8.41, -5.61, 15.33], [-7.01, -4.21, 15.33], [-7.01, -4.21, 17.32], [-8.41, -5.61, 17.32], [-8.43, -5.61, 19.3], [-7.01, -4.21, 19.32], [-7.02, -4.19, 21.32], [-8.43, -5.62, 21.31], [-8.42, -5.64, 23.2], [-7.01, -4.27, 23.3], [-8.41, -2.81, 7.43], [-7.01, -1.4, 7.35], [-7.01, -1.4, 9.37], [-8.41, -2.81, 9.38], [-8.41, -2.8, 11.37], [-7.01, -1.4, 11.37], [-7.01, -1.4, 13.35], [-8.41, -2.8, 13.35], [-8.41, -2.8, 15.33], [-7.01, -1.4, 15.33], [-7.01, -1.4, 17.32], [-8.41, -2.8, 17.32], [-8.41, -2.81, 19.31], [-7.01, -1.4, 19.32], [-7.05, -1.4, 21.34], [-8.42, -2.83, 21.3], [-8.29, -2.86, 23.48], [-6.99, -1.41, 23.28], [-5.61, -5.61, 7.43], [-4.2, -4.21, 7.35], [-4.2, -4.21, 9.37], [-5.61, -5.61, 9.38], [-5.61, -5.61, 11.37], [-4.21, -4.21, 11.37], [-4.21, -4.21, 13.35], [-5.61, -5.61, 13.35], [-5.61, -5.61, 15.33], [-4.21, -4.21, 15.33], [-4.21, -4.21, 17.32], [-5.61, -5.61, 17.32], [-5.61, -5.61, 19.3], [-4.22, -4.21, 19.31], [-4.23, -4.25, 21.29], [-5.62, -5.63, 21.31], [-5.61, -5.58, 23.26], [-4.25, -4.18, 23.29], [-5.61, -2.81, 7.43], [-4.2, -1.4, 7.35], [-4.2, -1.4, 9.37], [-5.61, -2.81, 9.38], [-5.61, -2.8, 11.37], [-4.21, -1.4, 11.37], [-4.21, -1.4, 13.35], [-5.61, -2.8, 13.35], [-5.61, -2.8, 15.33], [-4.21, -1.4, 15.33], [-4.21, -1.4, 17.32], [-5.61, -2.8, 17.32], [-5.62, -2.81, 19.31], [-4.21, -1.4, 19.3], [-4.23, -1.4, 21.26], [-5.6, -2.8, 21.31], [-5.63, -2.79, 23.33], [-4.14, -1.38, 23.3], [-5.61, -0.0, 7.43], [-7.01, -7.01, 7.35], [-7.01, -7.01, 9.37], [-5.61, -0.0, 9.38], [-5.61, 0.0, 11.37], [-7.01, -7.01, 11.37], [-7.01, -7.01, 13.35], [-5.61, 0.0, 13.35], [-5.61, 0.0, 15.33], [-7.01, -7.01, 15.33], [-7.01, -7.01, 17.32], [-5.61, 0.0, 17.32], [-8.43, -8.41, 19.31], [-7.02, -7.01, 19.3], [-7.03, -7.0, 21.26], [-8.41, -8.4, 21.32], [-5.65, -0.04, 23.26], [-7.03, -7.04, 23.4], [-2.8, -5.61, 7.43], [-9.81, -4.21, 7.35], [-9.81, -4.21, 9.37], [-2.8, -5.61, 9.38], [-2.8, -5.61, 11.37], [-9.82, -4.21, 11.37], [-9.82, -4.21, 13.35], [-2.8, -5.61, 13.35], [-2.8, -5.61, 15.33], [-9.82, -4.21, 15.33], [-9.82, -4.21, 17.32], [-2.8, -5.61, 17.32], [-2.8, -5.61, 19.31], [-9.81, -4.21, 19.3], [-9.82, -4.23, 21.31], [-2.81, -5.6, 21.3], [-2.88, -5.58, 23.74], [-1.44, -4.2, 23.4], [-2.8, -2.81, 7.43], [-1.4, -1.4, 7.35], [-1.4, -1.4, 9.37], [-2.8, -2.81, 9.38], [-2.8, -2.8, 11.37], [-1.4, -1.4, 11.37], [-1.4, -1.4, 13.35], [-2.8, -2.8, 13.35], [-2.8, -2.8, 15.33], [-1.4, -1.4, 15.33], [-1.4, -1.4, 17.32], [-2.8, -2.8, 17.32], [-2.81, -2.81, 19.29], [-1.4, -1.4, 19.3], [-1.35, -1.4, 21.27], [-2.81, -2.81, 21.25], [-2.89, -2.92, 23.05], [-1.4, -1.36, 23.2], [-2.8, -0.0, 7.43], [-4.2, -7.01, 7.35], [-4.2, -7.01, 9.37], [-2.8, -0.0, 9.38], [-2.8, 0.0, 11.37], [-4.21, -7.01, 11.37], [-4.21, -7.01, 13.35], [-2.8, 0.0, 13.35], [-2.8, 0.0, 15.33], [-4.21, -7.01, 15.33], [-4.21, -7.01, 17.32], [-2.8, 0.0, 17.32], [-5.6, -8.41, 19.3], [-4.21, -7.01, 19.31], [-4.16, -6.99, 21.34], [-5.62, -8.39, 21.26], [-5.64, -8.32, 23.08], [-4.27, -7.01, 23.39], [-8.41, -0.0, 7.43], [-9.81, -7.01, 7.35], [-9.81, -7.01, 9.37], [-8.41, -0.0, 9.38], [0.0, 0.0, 11.37], [-9.82, -7.01, 11.37], [-9.82, -7.01, 13.35], [0.0, 0.0, 13.35], [0.0, 0.0, 15.33], [-9.82, -7.01, 15.33], [-9.82, -7.01, 17.32], [0.0, 0.0, 17.32], [-11.21, -8.4, 19.31], [-9.82, -7.01, 19.31], [-9.87, -7.0, 21.36], [-2.8, -8.39, 21.31], [-11.18, -8.39, 23.54], [-9.79, -7.01, 23.43], [-0.26, -0.55, 46.43], [-8.06, -2.74, 46.18], [-2.01, -1.42, 45.8], [-5.03, -0.37, 45.67], [-2.11, -4.73, 45.64], [-6.07, -2.31, 45.25], [-4.15, -5.24, 45.19], [-3.61, -7.24, 45.09], [-7.5, -0.81, 44.6], [-6.29, -5.93, 44.26], [-1.24, -3.18, 44.64], [-3.42, -0.15, 44.38], [-9.48, -7.15, 44.09], [-3.65, -2.34, 43.92], [-6.91, -5.03, 43.05], [-8.01, -8.3, 42.98], [-3.65, -5.03, 43.09], [-6.45, -3.43, 43.25], [-8.54, -5.08, 43.04], [-10.45, -7.44, 42.21], [-4.09, -3.04, 42.03], [-4.12, -6.84, 41.9], [-7.9, -1.65, 41.66], [-6.35, -5.58, 41.61], [-2.03, -3.01, 41.37], [-3.37, -0.68, 41.17], [-7.87, -7.9, 40.87], [-9.61, -4.79, 40.65], [-6.16, -1.34, 40.52], [-3.56, -5.61, 40.3], [-0.54, -0.45, 40.23], [-8.01, -3.34, 40.21], [-6.17, -4.31, 39.5], [-2.28, -1.25, 39.39], [-5.2, -7.56, 38.7], [-7.54, -5.62, 38.65], [-1.92, -4.34, 38.58], [-4.83, -0.31, 38.41], [-3.34, -6.46, 38.25], [-6.93, -0.93, 38.03], [-6.37, -2.92, 37.73], [-4.72, -5.05, 37.52], [-0.81, -1.66, 37.16], [-6.8, -7.23, 37.22], [-8.95, -4.31, 37.01], [-3.99, -3.05, 36.89], [-9.19, -6.51, 36.73], [-1.33, -0.8, 35.86], [-2.41, -4.14, 35.83], [-6.42, -0.8, 35.84], [-3.54, -7.67, 35.93], [-2.97, -0.73, 35.87], [-4.84, -3.3, 34.99], [-9.74, -7.26, 34.85], [-6.93, -2.62, 34.69], [-5.07, -5.87, 34.46], [-0.83, -1.53, 34.47], [-7.63, -7.21, 34.16], [-8.96, -4.84, 33.99], [-2.26, -3.69, 33.67], [-4.0, -0.58, 33.46], [-3.36, -5.54, 33.32], [-6.36, -1.4, 33.11], [-6.15, -4.66, 33.03], [-5.2, -7.54, 33.02], [-0.56, -0.1, 32.3], [-7.88, -5.46, 32.2], [-8.01, -3.36, 31.5], [-1.93, -1.41, 31.45], [-4.72, -0.14, 31.38], [-2.02, -4.52, 31.22], [-6.15, -2.25, 31.05], [-4.12, -5.13, 30.83], [-3.53, -7.12, 30.57], [-7.51, -0.86, 30.28], [-6.47, -5.9, 30.04], [-1.21, -2.98, 30.03], [-3.32, -0.09, 29.81], [-9.66, -7.26, 29.72], [-3.66, -2.3, 29.53], [-6.9, -5.07, 28.7], [-7.99, -8.26, 28.62], [-3.63, -5.06, 28.67], [-6.3, -3.54, 28.79], [-8.56, -4.95, 28.64], [-10.39, -7.47, 27.76], [-4.23, -3.22, 27.73], [-3.89, -6.71, 27.02], [-7.6, -1.49, 27.06], [-6.41, -5.8, 27.34], [-1.95, -3.07, 27.29], [-3.06, -0.4, 26.94], [-7.63, -7.81, 26.57], [-9.31, -4.73, 26.44], [-5.8, -1.28, 26.1], [-2.93, -5.32, 25.79], [-0.49, -0.29, 25.76], [-8.47, -2.9, 25.53], [-2.06, -1.71, 25.51]], "largest_force_eV_per_A": 0.044}, "notes_on_the_results": {"warnings": ["Bi₁₂SiO₂₀'s bare levels, and so the dipole, are those of its partly filled plane, and may be far from a real surface's. So may the line-up, where the crystals hardly bond.", "The comparison with measurements had no search of the whole zone, and took every spin–orbit shift from r²SCAN, so it doesn't test how the edges of Bi₁₂SiO₂₀ are found here."]}, "run_times": ["structure search with the learned potential PET-MAD and D3 (261 atoms): 618 s on 16 vCPUs (Intel Xeon).", "r²SCAN+rVV10 potentials and edges of a bulk crystal in our DFT code, 2 runs (2 to 33 atoms): 4 to 11 s each on 16 vCPUs (AMD EPYC).", "HSE06 band edges of a bulk crystal in our DFT code (2 atoms): 4 s on 16 vCPUs (AMD EPYC).", "HSE06 band edges of a bulk crystal in our DFT code (33 atoms): 18 s on 60 vCPUs (AMD EPYC).", "r²SCAN+rVV10 relaxation of a slab in our DFT code, 3 runs (99 to 261 atoms): 92 to 615 s each on 16 vCPUs (Intel Xeon).", "r²SCAN+rVV10 single point of a slab in our DFT code (261 atoms): 360 s on 60 vCPUs (Intel Xeon).", "r²SCAN+rVV10 single point of a slab in our DFT code, 2 runs (99 to 162 atoms): 133 to 147 s each on 16 vCPUs (Intel Xeon).", "HSE06 band edges of LiF, at listed points and over the zone, in our DFT code (2 atoms): 8 s on 16 vCPUs (AMD EPYC).", "HSE06 band edges of Bi₁₂SiO₂₀, at listed points and over the zone, in our DFT code (33 atoms): 38 s on 16 vCPUs (AMD EPYC).", "HSE06 band edges of Bi₁₂SiO₂₀ over the zone, without and with spin–orbit coupling, each started from r²SCAN, in our DFT code (33 atoms): 369 s on 16 vCPUs (Intel Xeon)."]}